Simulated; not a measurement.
{"series": "Reactions with AlH3 in the gas: exchange of ligands, by its Al–H, at a precursor's I", "what_changes": "the precursor, which may be a fragment of one or the product of its earlier exchanges, and may never have been made", "about": "These values are gathered from the members' own records, and the series may have further members that aren't given here. A pair of members is compared in the methods that have both. The methods disagree on it if two put it in opposite orders, each by more than any stated margin, and it's otherwise too close to tell if one is within that margin. Signs are counted likewise. A percentage is null where the mean size is within the margin. Agreement between methods doesn't show that they're right.", "quantities": [{"quantity": "the reaction's enthalpy at 298 K, in kJ/mol", "methods_and_checks": ["Single points in def2-TZVPD in PySCF, on ωB97X-D3(BJ) structures (or in a few cases ωB97X-V's) that the learned potential OrbMol-v2 proposed, with harmonic thermal terms. Each is one reaction of free molecules in the gas, which was listed by rule, and the pair may react faster in another way. Against measurements on small molecules, ωB97M-V missed three of our five marks. Its reaction enthalpies are off by 7 kJ/mol on average (8%) in 27 cases with no transition metal, which passed, and by 20 (24%) in 14 with one, which missed. Its 16 rates of abstraction are off threefold on average, which passed. Its 12 other rates are off twentyfold, and their changes between like cases by 106%, which missed. The worst are its only two of transition metals: Ti(NMe2)4 with NH3 is ten million times too slow, for no known reason, and Fe(CO)4 with H2, which changes spin, 20,000 times too fast. Its 20 activation energies are off by 7 kJ/mol (42%), which missed. In that order CCSD(T), which lacks that Ti case, is off by 6%, 16%, elevenfold, eightfold and 21%. Four more cases have no calculated rate. Nearly all the rates are of silanes and germanes, and none is of Mo, W, Ru, Rh or Ir, nor of an exchange between centres, a silylation, an addition to an oxo or a transfer of O."], "members": [{"member": "CuI + AlH3 → CuH + AlH2I", "note": "Its own record has doubts.", "ωB97M-V": 13.1, "PW6B95-D3(BJ)": 13.4, "PBE0-D3(BJ)": 9.8, "r²SCAN-D4": -0.5}, {"member": "HfH2I2 + AlH3 → HfH3I + AlH2I", "note": "Its own record has doubts.", "ωB97M-V": 47.7, "PW6B95-D3(BJ)": 53.0, "PBE0-D3(BJ)": 50.5, "r²SCAN-D4": 52.2}, {"member": "HfH3I + AlH3 → HfH4 + AlH2I", "note": "Its own record has doubts.", "ωB97M-V": 49.9, "PW6B95-D3(BJ)": 53.6, "PBE0-D3(BJ)": 51.0, "r²SCAN-D4": 53.2}, {"member": "HfHI3 + AlH3 → HfH2I2 + AlH2I", "note": "Its own record has doubts.", "ωB97M-V": 43.0, "PW6B95-D3(BJ)": 50.1, "PBE0-D3(BJ)": 47.4, "r²SCAN-D4": 48.0}, {"member": "HfI4 + AlH3 → HfHI3 + AlH2I", "ωB97M-V": 33.8, "PW6B95-D3(BJ)": 43.0, "PBE0-D3(BJ)": 39.7, "r²SCAN-D4": 38.3}, {"member": "MoI4 + AlH3 → MoHI3 + AlH2I (MoI4 as a triplet) (MoHI3 as a triplet)", "ωB97M-V": -31.8, "PW6B95-D3(BJ)": -13.7, "PBE0-D3(BJ)": -20.4, "r²SCAN-D4": -20.4}, {"member": "MoO2I2 + AlH3 → MoH(O)2I + AlH2I", "note": "Its own record has doubts.", "ωB97M-V": -26.3, "PW6B95-D3(BJ)": -13.5, "PBE0-D3(BJ)": -15.9, "r²SCAN-D4": -11.7}, {"member": "NbI5 + AlH3 → NbHI4 + AlH2I", "ωB97M-V": -81.9, "PW6B95-D3(BJ)": -59.3, "PBE0-D3(BJ)": -68.8, "r²SCAN-D4": -69.3}, {"member": "SiH2I2 + AlH3 → SiH3I + AlH2I", "note": "Its own record has doubts.", "ωB97M-V": -74.5, "PW6B95-D3(BJ)": -73.8, "PBE0-D3(BJ)": -73.6, "r²SCAN-D4": -76.9}, {"member": "SiH3I + AlH3 → SiH4 + AlH2I", "ωB97M-V": -75.1, "PW6B95-D3(BJ)": -76.2, "PBE0-D3(BJ)": -75.1, "r²SCAN-D4": -78.4}, {"member": "TaH2I3 + AlH3 → TaH3I2 + AlH2I", "note": "Its own record has doubts.", "ωB97M-V": -6.9, "PW6B95-D3(BJ)": 10.4, "PBE0-D3(BJ)": 5.2, "r²SCAN-D4": 7.4}, {"member": "TaH3I2 + AlH3 → TaH4I + AlH2I", "note": "Its own record has doubts.", "ωB97M-V": 33.1, "PW6B95-D3(BJ)": 43.4, "PBE0-D3(BJ)": 41.8, "r²SCAN-D4": 42.9}, {"member": "TaHI4 + AlH3 → TaH2I3 + AlH2I", "note": "Its own record has doubts.", "ωB97M-V": -22.9, "PW6B95-D3(BJ)": -11.0, "PBE0-D3(BJ)": -15.6, "r²SCAN-D4": -19.1}, {"member": "TaI5 + AlH3 → TaHI4 + AlH2I", "note": "Its own record has doubts.", "ωB97M-V": -62.2, "PW6B95-D3(BJ)": -45.7, "PBE0-D3(BJ)": -54.4, "r²SCAN-D4": -58.2}, {"member": "TiH2I2 + AlH3 → TiH3I + AlH2I", "note": "Its own record has doubts.", "ωB97M-V": 36.7, "PW6B95-D3(BJ)": 48.0, "PBE0-D3(BJ)": 45.9, "r²SCAN-D4": 52.1}, {"member": "TiH3I + AlH3 → TiH4 + AlH2I", "note": "Its own record has doubts.", "ωB97M-V": 39.0, "PW6B95-D3(BJ)": 48.0, "PBE0-D3(BJ)": 46.1, "r²SCAN-D4": 52.9}, {"member": "TiHI3 + AlH3 → TiH2I2 + AlH2I", "note": "Its own record has doubts.", "ωB97M-V": 28.2, "PW6B95-D3(BJ)": 43.3, "PBE0-D3(BJ)": 40.9, "r²SCAN-D4": 46.8}, {"member": "TiI4 + AlH3 → TiHI3 + AlH2I", "note": "Its own record has doubts.", "ωB97M-V": 5.2, "PBE0-D3(BJ)": 22.2, "r²SCAN-D4": 27.2}], "agreement": {"margin": 4.0, "all methods": {"on_each_member's_sign": {"agree": 16, "disagree": 1, "too_close_to_tell": 1}, "on_each_pair's_order": {"agree": 129, "disagree": 6, "too_close_to_tell": 18}}, "PBE0-D3(BJ) against ωB97M-V": {"on_each_member's_sign": {"agree": 17, "disagree": 1}, "on_each_pair's_order": {"agree": 137, "disagree": 3, "too_close_to_tell": 13}, "mean_difference": 7.14, "mean_absolute_difference_as_percent_of_the_mean_size": 19.0, "mean_absolute_difference_in_changes_between_members_as_percent_of_their_mean_size": 11.7}, "r²SCAN-D4 against ωB97M-V": {"on_each_member's_sign": {"agree": 16, "disagree": 1, "too_close_to_tell": 1}, "on_each_pair's_order": {"agree": 132, "disagree": 6, "too_close_to_tell": 15}, "mean_difference": 7.69, "mean_absolute_difference_as_percent_of_the_mean_size": 24.9, "mean_absolute_difference_in_changes_between_members_as_percent_of_their_mean_size": 18.6}, "PW6B95-D3(BJ) against ωB97M-V": {"on_each_member's_sign": {"agree": 16, "disagree": 1}, "on_each_pair's_order": {"agree": 118, "disagree": 2, "too_close_to_tell": 16}, "mean_difference": 10.0, "mean_absolute_difference_as_percent_of_the_mean_size": 24.4, "mean_absolute_difference_in_changes_between_members_as_percent_of_their_mean_size": 14.5}}}, {"quantity": "the enthalpy of the fastest path's highest saddle over the free reactants at 298 K, in kJ/mol", "methods_and_checks": ["Single points in def2-TZVPD in PySCF, on ωB97X-D3(BJ) structures (or in a few cases ωB97X-V's) that the learned potential OrbMol-v2 proposed, with harmonic thermal terms. Each is one reaction of free molecules in the gas, which was listed by rule, and the pair may react faster in another way. Against measurements on small molecules, ωB97M-V missed three of our five marks. Its reaction enthalpies are off by 7 kJ/mol on average (8%) in 27 cases with no transition metal, which passed, and by 20 (24%) in 14 with one, which missed. Its 16 rates of abstraction are off threefold on average, which passed. Its 12 other rates are off twentyfold, and their changes between like cases by 106%, which missed. The worst are its only two of transition metals: Ti(NMe2)4 with NH3 is ten million times too slow, for no known reason, and Fe(CO)4 with H2, which changes spin, 20,000 times too fast. Its 20 activation energies are off by 7 kJ/mol (42%), which missed. In that order CCSD(T), which lacks that Ti case, is off by 6%, 16%, elevenfold, eightfold and 21%. Four more cases have no calculated rate. Nearly all the rates are of silanes and germanes, and none is of Mo, W, Ru, Rh or Ir, nor of an exchange between centres, a silylation, an addition to an oxo or a transfer of O."], "members": [{"member": "SiH2I2 + AlH3 → SiH3I + AlH2I", "note": "Its own record has doubts.", "ωB97M-V": 2.8, "PW6B95-D3(BJ)": -11.9, "PBE0-D3(BJ)": -15.9, "r²SCAN-D4": -14.0}, {"member": "SiH3I + AlH3 → SiH4 + AlH2I", "ωB97M-V": 8.3, "PW6B95-D3(BJ)": -5.0, "PBE0-D3(BJ)": -8.4, "r²SCAN-D4": -7.9}, {"member": "TaH2I3 + AlH3 → TaH3I2 + AlH2I", "note": "Its own record has doubts.", "ωB97M-V": -112.6, "PW6B95-D3(BJ)": -126.0, "PBE0-D3(BJ)": -126.3, "r²SCAN-D4": -116.5}, {"member": "TaHI4 + AlH3 → TaH2I3 + AlH2I", "note": "Its own record has doubts.", "ωB97M-V": -90.2, "PW6B95-D3(BJ)": -95.7, "PBE0-D3(BJ)": -94.2, "r²SCAN-D4": -78.9}, {"member": "TaI5 + AlH3 → TaHI4 + AlH2I", "note": "Its own record has doubts.", "ωB97M-V": -104.5, "PW6B95-D3(BJ)": -113.8, "PBE0-D3(BJ)": -112.0, "r²SCAN-D4": -98.0}], "agreement": {"margin": 4.0, "all methods": {"on_each_member's_sign": {"agree": 3, "disagree": 1, "too_close_to_tell": 1}, "on_each_pair's_order": {"agree": 10, "disagree": 0}}, "PW6B95-D3(BJ) against ωB97M-V": {"on_each_member's_sign": {"agree": 3, "disagree": 1, "too_close_to_tell": 1}, "on_each_pair's_order": {"agree": 10, "disagree": 0}, "mean_difference": -11.2, "mean_absolute_difference_as_percent_of_the_mean_size": 17.7, "mean_absolute_difference_in_changes_between_members_as_percent_of_their_mean_size": 6.4}, "PBE0-D3(BJ) against ωB97M-V": {"on_each_member's_sign": {"agree": 3, "disagree": 1, "too_close_to_tell": 1}, "on_each_pair's_order": {"agree": 10, "disagree": 0}, "mean_difference": -12.1, "mean_absolute_difference_as_percent_of_the_mean_size": 19.0, "mean_absolute_difference_in_changes_between_members_as_percent_of_their_mean_size": 11.1}, "r²SCAN-D4 against ωB97M-V": {"on_each_member's_sign": {"agree": 3, "disagree": 1, "too_close_to_tell": 1}, "on_each_pair's_order": {"agree": 10, "disagree": 0}, "mean_difference": -3.82, "mean_absolute_difference_as_percent_of_the_mean_size": 17.2, "mean_absolute_difference_in_changes_between_members_as_percent_of_their_mean_size": 22.6}}}]}